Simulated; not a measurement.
{"property": "how strain changes a point defect's energies", "host": "α-Al2O3", "formula": "Al2O3", "defect": "Ca on a site of Al paired with Ca on a site of Al", "symbol": "Ca_Al–Ca_Al", "method": "Plane-wave PAW DFT, in a supercell of 190 sites with one k-point away from Γ, Gaussian smearing of 0.01 eV and no symmetry, at 0 K and without vibrations, dispersion or spin–orbit coupling. Each charge starts from its own lowest site, structure and spin, which a search of many sites, rebonded shapes and random moves had found in r²SCAN and HSE06, without strain and with an older build. HSE06 relaxed the atoms to 0.005 eV/Å without strain, and to 0.01 at each strain of the series. DD-r²SCAN and r²SCAN each moved the atoms again, without strain. Each method has its own lattice and elastic constants, and its cutoff's middle is 510 eV in HSE06, 570 eV in DD-r²SCAN and 570 eV in r²SCAN. DD-r²SCAN is a dielectric-dependent global hybrid on r²SCAN, whose 32.2% of exact exchange is the inverse of r²SCAN's optical permittivity. G₀W₀ gives only the slope of the host's gap, on r²SCAN's orbitals and lattice and among 4×4×4 k-points. Each relaxed cell was searched for lower electronic states, with an open shell's net spin held. A strained one starts from the unstrained structure and magnetic order, so another form may come lower under strain. Dipoles come from the stress less the perfect supercell's, averaged over the defect's own symmetry. Charged formation energies have Kumagai and Oba's correction, with r²SCAN's static permittivity and its slope in the strain. Their dipoles take the band edge's own slope, in place of the program's estimated offset.", "known_error": "Against measurements, and as a share of their mean size, HSE06 missed the volumes of 12 dopants in Si, Ge, GaAs and diamond by 20% on average, the pressure shifts of 16 levels in Si, Ge, GaAs and InP by 19%, and the traceless dipoles of 6 defects in Si and diamond by 26%, with every clear sign right. Most of those levels' shifts are largely the band's own. No other host was checked, and so no oxide or nitride.", "definitions": "Strain and stress are positive in tension. The conventional cell's a lies along x and its b in the plane of x and y, and tensors are listed as xx, yy, zz, yz, xz and xy. The elastic dipole is minus the formation energy's slope in the strain, with the atoms' chemical potentials fixed. The relaxation volume is that energy's slope in the pressure, where 1 Å³ is 6.24 meV/GPa. It's the crystal's change of volume at a fixed number of sites. An atom's listed neighbours are only its nearest, and may leave out bonds that are over about a tenth longer. A charged defect's values depend on where its electrons go, and have the Fermi level tied to the valence band's top unless they name the conduction band. Where a strain splits either edge, dipoles and slopes take its mean, while the series takes the highest valence state and the lowest conduction one. Under biaxial strain the crystal is a film on the named plane with a free face, and under uniaxial stress a bar along the named direction with free sides, both by linear elasticity. Slopes are for the printed orientation under each equivalent plane or direction. The series takes at each sign the one that lowers the energy most, as if the defect could turn. Each charge is oriented and turned by itself, so the difference of two charges' printed slopes needn't be a level's. The values hold only for the printed form and its copies under the host's symmetry. Any form on an unlike site or along an unlike bond wasn't strained, though it can lie close in energy and have slopes of the other sign.", "notes": ["At the charge -2: In the search this pair lay above its separated parts at every Fermi level, so it isn't bound, and would last only while they can't move.", "By the search it can also take the charge +1 and +2, at which it wasn't strained.", "All the methods share a supercell and k-point that needn't have the host's symmetry. Where an unpaired electron has nearly equal orbitals to choose from, that can pick one or turn the dipole."], "host_crystal": {"space_group": "R-3c", "a_b_c_Å": {"HSE06": [4.753, 4.753, 12.98], "DD-r²SCAN": [4.719, 4.719, 12.89], "r²SCAN": [4.759, 4.759, 12.996]}, "volume_per_atom_Å3": {"HSE06": 8.46, "DD-r²SCAN": 8.29, "r²SCAN": 8.5}, "bulk_modulus_GPa": {"HSE06": 258, "DD-r²SCAN": 277, "r²SCAN": 255}, "elastic_constants_in_HSE06_GPa": {"C11": 500, "C12": 166, "C13": 121, "C14": 21, "C24": -21, "C33": 503, "C44": 150, "C56": 21, "C66": 167}, "band_gap_eV": {"HSE06": 8.17, "DD-r²SCAN": 10.51, "r²SCAN": 7.15}, "gap_under_pressure_meV_per_GPa": {"HSE06": 51.3, "DD-r²SCAN": 50.2, "r²SCAN": 49.6, "G₀W₀": 56.8}, "dipole_to_add_per_unit_charge_for_the_conduction_band_in_HSE06_eV": [17.6, 17.6, 5.3, 0.0, 0.0, 0.0]}, "states": [{"charge": 0, "net_spin_μB": 0, "structure_in_HSE06": {"point_group_within_0.1_Å": "1", "in_words": "One Ca has 6 O at 2.08 to 2.43 Å and 4 Al at 2.81 to 3.01 Å, and lies 0.43 Å from a site of Al, which in the perfect crystal has 6 neighbours at a mean 1.91 Å. One Ca has 3 O at 2.03 to 2.08 Å and 3 O at 2.28 to 2.49 Å, and lies 0.61 Å from a site of Al, which in the perfect crystal has 6 neighbours at a mean 1.91 Å. The host's other largest moves are O by 0.71 Å, O by 0.46 Å, O by 0.41 Å and O by 0.38 Å.", "nearest_atoms_Å": ["Ca -0.04 -1.30 -1.19", "Ca 0.04 1.30 1.19", "O 0.92 3.11 1.48", "O 1.10 -0.44 1.38", "O -2.01 1.17 1.50", "O 1.96 -1.64 -0.72", "O -1.04 -3.06 -0.70", "O -0.99 0.67 -0.74", "O -1.51 -1.47 -2.96", "O 0.76 -0.14 -3.01", "O -0.93 2.12 -0.78", "O 0.79 -2.76 -2.95", "O 1.49 1.21 -0.84", "Al 0.09 1.30 -2.24", "Al -2.35 -2.85 -2.08", "Al 0.02 -1.48 -4.14", "Al 2.38 -2.84 -2.08"]}, "Bader_charges_and_volumes_in_HSE06": "Ca +1.56 e and 10.0 Å³; Ca +1.54 e and 9.6 Å³; the perfect host's Al +2.59 e and 3.1 Å³; the perfect host's O -1.72 e and 12.0 Å³", "elastic_dipole_eV": {"HSE06": [50.9, 40.7, 31.5, 2.6, 1.7, 2.3], "DD-r²SCAN": [53.7, 42.9, 31.6, 2.5, 1.6, 2.1], "r²SCAN": [50.5, 40.1, 30.1, 2.5, 1.7, 2.1]}, "relaxation_volume_Å3": {"HSE06": 25.3, "DD-r²SCAN": 24.5, "r²SCAN": 25.0}, "slopes_of_the_formation_energy": {"meV_per_%_of_biaxial_strain": {"(0 0 1)": {"HSE06": -764, "DD-r²SCAN": -814, "r²SCAN": -763}}, "meV_per_%_of_strain_under_uniaxial_stress": {"[1 0 0]": {"HSE06": -329, "DD-r²SCAN": -352, "r²SCAN": -332}, "[0 1 0]": {"HSE06": -215, "DD-r²SCAN": -234, "r²SCAN": -217}, "[1 1 0]": {"HSE06": -260, "DD-r²SCAN": -275, "r²SCAN": -258}}}}, {"charge": -1, "net_spin_μB": 1, "structure_in_HSE06": {"point_group_within_0.04_Å": "1", "in_words": "One Ca has 3 O at 2.08 to 2.12 Å, 3 O at 2.28 to 2.34 Å and 4 Al at 2.83 to 2.93 Å, and lies 0.34 Å from a site of Al, which in the perfect crystal has 6 neighbours at a mean 1.91 Å. One Ca has 6 O at 2.04 to 2.40 Å and 2 Al at 2.92 to 2.95 Å, and lies 0.40 Å from a site of Al, which in the perfect crystal has 6 neighbours at a mean 1.91 Å. The host's other largest moves are O by 0.52 Å, O by 0.36 Å, O by 0.36 Å and O by 0.35 Å. The largest moments, in μB, are 0.46 on O and 0.40 on O.", "nearest_atoms_Å": ["Ca -0.02 -1.33 -1.12", "Ca 0.02 1.33 1.12", "O 0.89 3.11 1.61", "O 1.09 -0.37 1.55", "O -2.00 1.21 1.64", "O 1.97 -1.59 -0.57", "O -1.07 -3.04 -0.56", "O -1.02 0.48 -0.65", "O 0.72 -0.07 -2.87", "O -1.53 -1.45 -2.84", "O 0.79 -2.72 -2.83", "O 1.51 1.25 -0.69", "O -0.76 2.65 -0.72", "Al 0.02 1.37 -1.98", "Al 0.00 -1.42 -4.01", "Al -2.37 -2.81 -1.94", "Al 0.04 4.13 0.28", "Al 2.39 -2.80 -1.94", "Al 2.46 -0.07 0.23"]}, "Bader_charges_and_volumes_in_HSE06": "Ca +1.54 e and 9.7 Å³; Ca +1.53 e and 9.6 Å³", "elastic_dipole_eV": {"HSE06": [50.6, 43.2, 23.5, -1.1, 0.6, -0.8], "DD-r²SCAN": [53.9, 46.1, 23.7, -1.6, 0.1, -1.0], "r²SCAN": [49.9, 43.3, 22.0, -1.2, 0.4, -0.6]}, "relaxation_volume_Å3": {"HSE06": 24.0, "DD-r²SCAN": 23.5, "r²SCAN": 23.8}, "relaxation_volume_with_the_Fermi_level_at_the_conduction_band_Å3": {"HSE06": 15.8, "DD-r²SCAN": 15.5, "r²SCAN": 15.8}, "slopes_of_the_formation_energy": {"meV_per_%_of_biaxial_strain": {"(0 0 1)": {"HSE06": -824, "DD-r²SCAN": -885, "r²SCAN": -829}}, "meV_per_%_of_strain_under_uniaxial_stress": {"[1 0 0]": {"HSE06": -339, "DD-r²SCAN": -366, "r²SCAN": -337}, "[0 1 0]": {"HSE06": -273, "DD-r²SCAN": -297, "r²SCAN": -277}, "[1 1 0]": {"HSE06": -254, "DD-r²SCAN": -274, "r²SCAN": -263}}}}, {"charge": -2, "net_spin_μB": 0, "structure_in_HSE06": {"point_group_within_0.1_Å": "1", "in_words": "One Ca has 3 O at 2.05 to 2.08 Å, 3 O at 2.28 to 2.31 Å and 4 Al at 2.83 to 2.88 Å, and lies 0.28 Å from a site of Al, which in the perfect crystal has 6 neighbours at a mean 1.91 Å. One Ca has 6 O at 2.07 to 2.32 Å and 4 Al at 2.86 to 2.94 Å, and lies 0.25 Å from a site of Al, which in the perfect crystal has 6 neighbours at a mean 1.91 Å. The host's other largest moves are O by 0.40 Å, O by 0.35 Å, O by 0.35 Å and O by 0.33 Å.", "nearest_atoms_Å": ["Ca 1.19 0.67 -1.07", "Ca -1.19 -0.67 1.07", "O -0.80 0.70 -0.59", "O -2.26 -2.32 1.70", "O -2.05 1.10 1.74", "O 2.09 2.44 -0.46", "O 2.35 -0.95 -0.47", "O 0.81 -0.80 1.66", "O 0.40 -0.61 -2.78", "O -0.33 -1.98 -0.60", "O 2.76 0.65 -2.76", "O 0.49 2.05 -2.77", "O -2.77 -0.79 -0.63", "Al -1.20 -0.67 -1.79", "Al 1.21 0.69 -3.92", "Al -3.57 -2.09 0.32", "Al 3.61 -0.69 -1.84", "Al 1.22 3.44 -1.84", "Al -1.24 2.12 0.33", "Al 1.26 -2.11 0.33"]}, "Bader_charges_and_volumes_in_HSE06": "Ca +1.52 e and 9.6 Å³; Ca +1.53 e and 9.5 Å³", "elastic_dipole_eV": {"HSE06": [52.7, 52.9, 19.2, 0.8, 1.4, -1.6], "DD-r²SCAN": [56.1, 56.2, 20.0, 0.9, 1.5, -1.8], "r²SCAN": [52.3, 52.5, 17.8, 0.8, 1.4, -1.6]}, "relaxation_volume_Å3": {"HSE06": 25.4, "DD-r²SCAN": 25.1, "r²SCAN": 25.2}, "relaxation_volume_with_the_Fermi_level_at_the_conduction_band_Å3": {"HSE06": 9.0, "DD-r²SCAN": 9.0, "r²SCAN": 9.3}, "slopes_of_the_formation_energy": {"meV_per_%_of_biaxial_strain": {"(0 0 1)": {"HSE06": -963, "DD-r²SCAN": -1027, "r²SCAN": -964}}, "meV_per_%_of_strain_under_uniaxial_stress": {"[1 0 0]": {"HSE06": -336, "DD-r²SCAN": -360, "r²SCAN": -338}, "[0 1 0]": {"HSE06": -359, "DD-r²SCAN": -386, "r²SCAN": -362}, "[1 1 0]": {"HSE06": -318, "DD-r²SCAN": -341, "r²SCAN": -321}}}}], "levels": [{"transition": "(0/-1)", "above_the_valence_band_eV": {"HSE06": 1.49, "DD-r²SCAN": 2.39, "r²SCAN": 0.37}, "growth_of_its_distance_from_the_valence_band_meV_per_GPa": {"HSE06": -8, "DD-r²SCAN": -6, "r²SCAN": -8}, "growth_of_its_distance_from_the_conduction_band_meV_per_GPa": {"HSE06": 60, "DD-r²SCAN": 57, "r²SCAN": 58}}, {"transition": "(-1/-2)", "above_the_valence_band_eV": {"HSE06": 1.84, "DD-r²SCAN": 2.85, "r²SCAN": 1.24}, "growth_of_its_distance_from_the_valence_band_meV_per_GPa": {"HSE06": 9, "DD-r²SCAN": 10, "r²SCAN": 9}, "growth_of_its_distance_from_the_conduction_band_meV_per_GPa": {"HSE06": 43, "DD-r²SCAN": 41, "r²SCAN": 41}}], "agreement_of_the_methods": "Each of the defect's volumes and slopes has 3 methods. Of the 21 that aren't close to zero, they agree on every sign, and their range is a median 7% of the largest size. They agree on the order of the charges' volumes.", "series_in_HSE06": {"hydrostatic_pressure": {"volume_change_%": [-1.5, 0.0, 1.5], "pressure_GPa": [3.99, 0.0, -3.74], "band_gap_eV": [8.369, 8.17, 7.973], "charge_0": {"change_in_formation_energy_meV": [609, 0, -611], "mean_distance_from_Ca_to_its_5_nearest_O_Å": [2.191, 2.2, 2.209], "mean_distance_from_Ca_to_its_3_nearest_O_Å": [2.041, 2.053, 2.066]}, "charge_-1": {"change_in_formation_energy_meV": [582, 0, -575], "mean_distance_from_Ca_to_its_5_nearest_O_Å": [2.161, 2.171, 2.181], "mean_distance_from_Ca_to_its_4_nearest_O_Å": [2.091, 2.101, 2.111]}, "charge_-2": {"change_in_formation_energy_meV": [617, 0, -607], "mean_distance_from_Ca_to_its_4_nearest_O_Å": [2.111, 2.122, 2.132], "mean_distance_from_Ca_to_its_5_nearest_O_Å": [2.133, 2.143, 2.153]}, "(0/-1)_above_the_valence_band_eV": [1.462, 1.49, 1.526], "(-1/-2)_above_the_valence_band_eV": [1.88, 1.844, 1.812]}, "biaxial_strain_on_(0 0 1)": {"strain_%": [-2.0, -1.0, 0.0, 1.0, 2.0], "stress_GPa": [-13.01, -6.29, 0.0, 5.88, 11.37], "volume_change_per_unit_strain": 1.52, "band_gap_eV": [8.594, 8.408, 8.17, 7.843, 7.519], "rise_of_the_valence_top_beyond_its_mean_slope_meV": [222, 88, 0, -2, -6], "charge_0": {"change_in_formation_energy_meV": [1529, 765, 0, -763, -1525], "mean_distance_from_Ca_to_its_5_nearest_O_Å": [2.17, 2.185, 2.2, 2.216, 2.232], "mean_distance_from_Ca_to_its_3_nearest_O_Å": [2.02, 2.036, 2.053, 2.071, 2.089]}, "charge_-1": {"change_in_formation_energy_meV": [1439, 740, 0, -817, -1622], "mean_distance_from_Ca_to_its_5_nearest_O_Å": [2.14, 2.156, 2.171, 2.187, 2.203], "mean_distance_from_Ca_to_its_4_nearest_O_Å": [2.072, 2.086, 2.101, 2.116, 2.132]}, "charge_-2": {"change_in_formation_energy_meV": [1500, 792, 0, -952, -1886], "mean_distance_from_Ca_to_its_4_nearest_O_Å": [2.093, 2.107, 2.122, 2.136, 2.151], "mean_distance_from_Ca_to_its_5_nearest_O_Å": [2.114, 2.128, 2.143, 2.158, 2.173]}, "(0/-1)_above_the_valence_band_eV": [1.4, 1.465, 1.49, 1.436, 1.393], "(-1/-2)_above_the_valence_band_eV": [1.906, 1.897, 1.844, 1.709, 1.58]}, "uniaxial_stress_along_[1 0 0]_unless_another_is_named": {"strain_%": [-1.0, 0.0, 1.0], "stress_GPa": [-4.3, 0.0, 4.23], "volume_change_per_unit_strain": 0.53, "band_gap_eV": [8.242, 8.17, 8.053], "rise_of_the_valence_top_beyond_its_mean_slope_meV": [40, 0, 0], "charge_0": {"direction": ["[0 1 0]", null, "[1 0 0]"], "change_in_formation_energy_meV": [212, 0, -332], "mean_distance_from_Ca_to_its_5_nearest_O_Å": [2.194, 2.2, 2.208], "mean_distance_from_Ca_to_its_3_nearest_O_Å": [2.047, 2.053, 2.058]}, "charge_-1": {"direction": ["[1 1 0]", null, "[1 0 0]"], "change_in_formation_energy_meV": [208, 0, -341], "mean_distance_from_Ca_to_its_5_nearest_O_Å": [2.168, 2.171, 2.179], "mean_distance_from_Ca_to_its_4_nearest_O_Å": [2.096, 2.101, 2.105]}, "charge_-2": {"direction": ["[1 1 0]", null, "[0 1 0]"], "change_in_formation_energy_meV": [234, 0, -360], "mean_distance_from_Ca_to_its_4_nearest_O_Å": [2.115, 2.122, 2.128], "mean_distance_from_Ca_to_its_5_nearest_O_Å": [2.137, 2.143, 2.15]}, "(0/-1)_above_the_valence_band_eV": [1.486, 1.49, 1.48], "(-1/-2)_above_the_valence_band_eV": [1.871, 1.844, 1.826]}}, "run_times": ["HSE06 relaxation and search for lower states of the perfect supercell, in the DFT code (190 atoms): 35 s on one H200.", "HSE06 relaxation and search for lower states, in the DFT code, 3 runs (190 atoms): 25 to 32 s each on one H100.", "HSE06 relaxations and searches for lower states under strain of the perfect supercell, in the DFT code (190 atoms): 43 s on one H100.", "HSE06 relaxations and searches for lower states under strain of the perfect supercell, in the DFT code, 4 runs (190 atoms): 38 to 74 s each on one H200.", "HSE06 relaxations and searches for lower states under strain, in the DFT code, 3 runs (190 atoms): 149 to 178 s each on one H100.", "DD-r²SCAN relaxation and search for lower states of the perfect supercell, in the DFT code (190 atoms): 36 s on one H200.", "DD-r²SCAN relaxation and search for lower states, in the DFT code, 3 runs (190 atoms): 34 to 52 s each on one H100.", "r²SCAN relaxation and search for lower states of the perfect supercell, in the DFT code (190 atoms): 118 s on 8 vCPUs (AMD EPYC).", "r²SCAN relaxation and search for lower states, in the DFT code, 3 runs (190 atoms): 125 to 393 s each on 8 vCPUs (AMD EPYC 9755)."]}